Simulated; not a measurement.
{"film": "amorphous Ga–Zn oxide (Ga:Zn = 2:1)", "defect": "an added N₂ molecule", "series": "N₂ molecules in amorphous Ga–Zn oxide (Ga:Zn = 2:1), from site to site", "method": "Plane-wave PAW DFT in our DFT code, at the one k-point (¼, ¼, ¼) and at the film's own fixed lattice. r²SCAN found the structures, with the middle of a smooth cutoff at 330 eV in the searches and then at 540 eV. HSE06, DD-PBE0 and HISS are single points at those structures, at 510 eV. DD-PBE0 has 1/ε∞ = 0.313 of exact exchange, by the film's calculated ε∞, and HISS is a double range-separated hybrid. An even number of electrons was relaxed without spin, and then tested for a lower magnetic state in r²SCAN, but not in the hybrids. \"HSE06, relaxed\" is no single point, but has each structure converged again in HSE06. At each charge DFT relaxed starting structures about the site. Where a first round of those gave a form of the wanted sort, with an even number of electrons, a learned potential proposed more. The lowest form of that sort was taken, which needn't be the lowest in the cell. Where hops were searched, it then settled, step by step, into any lower minimum that it reaches with its charge kept, either over less than 0.2 eV or, if that minimum is no hop away, by a way no higher than its lowest hop. The film wasn't annealed about it. Only whole, neutral N₂ was searched. The first starts lay within about 3.5 Å of the chosen O, and were followed wherever they relaxed to. No dispersion correction was added, which would lower a molecule's energy in the film. Its turning and rattling are treated as harmonic vibrations, which is crude in a wide void. A hop moves the defect by over 1.5 Å, or changes which anions are bonded to each other. It keeps its charge all the way, and in r²SCAN has a barrier back of at least 0.15 eV. Ways on which the charge leaves for a band weren't aimed at, and don't count. A hop may only cross the void that it's in, and leaving that can take several times as much, so the lowest doesn't show how mobile it is. It starts beside its cell's widest void, so the barriers to leaving that are probably higher than those between narrower places. A hop's barrier is r²SCAN's highest saddle over the start, with no zero-point energy or correction for images. Where it has several, those within 0.1 eV of that one were tested too, and some lower ones, as where its prefactor is large. Its rate adds the waiting time over any of them that lengthens the wait by a quarter or more in some method. An untested one may still be the slowest. A rate is along that one way, and counts no time in any minimum but the start. A hop's end may fall further. A single hop may be undone, so these aren't the activation energies of diffusion. Climbing-image nudged elastic bands (NEBs) ran towards the likeliest neighbouring minima. A saddle was sought at each hump, and any that converged was relaxed down both sides, until saddles, or NEBs with no hump, joined the two ends, or a few rounds had run. The lowest hops found are given, with each sort of end in turn. Rates are from harmonic transition-state theory with quantum modes and no thermal expansion, times Skodje and Truhlar's tunnelling factor for a parabolic barrier. A prefactor is one saddle's rate divided by exp(−barrier/kT), so it includes the zero-point energy, which the barrier leaves out. Every method's rate has r²SCAN's prefactor, in which any other mode within 15 cm⁻¹ of zero counts as 15. The modes are the whole cell's, at the lower cutoff. Structures and charges are r²SCAN's. A way that was still unjoined after a few rounds of NEBs was dropped, unless those put it under every joined hop, in which case more were run. In, Ga and Zn count as bonded to O, F or N within 2.65, 2.35 and 2.5 Å, and to Cl within 0.35 more. Two anions are bonded within 2.1 Å, or 2.3 with Cl. A metal's count of O leaves out an added O₂. Its bond to O is broken or made if it passes that length by 0.15 Å on both sides.", "film's_making": "The film is modelled by 8 cubic, periodic and stoichiometric cells of 168 atoms, with no surface and no hydrogen of their own. A learned potential cooled each from a melt, at 10 K/ps from 1,900 to 700 K, at no pressure. r²SCAN relaxed the cells to zero pressure, though a cube keeps a shear stress of about 1 GPa, and aged them: it put a vacancy (neutral, and +2) or a proton at each O, or a hydride beside each metal atom, relaxed, undid that and relaxed again, and kept any form that was over 0.04 eV lower with no O–O or metal–metal bond. A wider search can still find lower ones. A sputtered or ALD film isn't made so, and its structure may differ.", "known_errors": "At 14 sites of seven such defects in two compositions, r²SCAN's search was repeated with about twice the starts and paths. Two, of F and Cl in an O's place, found lower starts and hadn't ended. Of the others' 14 lowest barriers, eight stayed within 0.05 eV, and six fell, by 3 to 23%, so a lower hop is often missed. Converged again in cells four times as large, in r²SCAN at the lower cutoff, 13 barriers moved by 0.06 eV (root mean square; 4% of their mean), and one of them by about 20%. Another, which moves 26 atoms, didn't converge there. At the same structures, 94 r²SCAN barriers, none of them O₂'s, differed in VASP by 0.05 eV (root mean square; 4% of their mean), and the oxide ion's by 9%. Against the RPA at the same structures, 131 barriers of F, Cl, N₂ and the oxide ion differed by 8% in r²SCAN, 4% in HSE06, 5% in DD-PBE0 and 14% in HISS (root mean squares, over their mean of 1.3 eV). These defects' prefactors weren't tested, and nor was the harmonic approximation.", "lab_check": "We know of no measured barrier or rate that is surely this defect's, so these values are unchecked.", "cell": {"atoms": "Ga48 Zn24 O96", "side_Å": 12.83, "film's_density_g/cm³": 5.08}, "site": "cell 1, site 148, an O that was chosen beside its cell's widest void", "charges": [{"charge": "0", "start": {"it_is": "an N₂ molecule", "bonds": ["N–N at 1.093 Å"], "its_anions": [{"atom": "N", "its_metals_(and_how_many_O_each_has)": "none", "Bader_charge_e": -0.04}, {"atom": "N", "its_metals_(and_how_many_O_each_has)": "none", "Bader_charge_e": 0.0}]}, "search": "12 relaxations at neighbouring places, 5 NEBs and 3 saddles, some of which may be the same", "hops": [{"hop": "N₂ moves to another place", "its_move_Å": 4.53, "saddles_on_the_way": 2, "film's_change": {"furthest_move": "N by 4.67 Å", "move_over_0.5_Å": "2 N and 3 O", "bonds_broken": "2 Zn–O", "bonds_made": "1 Ga–O and 1 Zn–O"}, "saddle": {"its_unstable_mode_moves_most": "N", "bonds": ["N–N at 1.097 Å"], "its_anions": [{"atom": "N", "its_metals_(and_how_many_O_each_has)": "none", "Bader_charge_e": -0.06}, {"atom": "N", "its_metals_(and_how_many_O_each_has)": "Zn at 2.38 Å (4 O)", "Bader_charge_e": -0.04}], "atoms_within_3.5_Å_of_the_moving_N_xyz": "N 0.00 0.00 0.00; N -0.13 -0.18 1.07; Zn -1.70 1.30 -1.03; O -2.45 -0.58 -0.30; O -0.05 2.55 -0.55; O 2.41 -0.90 0.87; O -0.28 -2.73 0.58; Ga 2.53 0.99 1.13; Ga 1.28 -2.31 1.35; O 1.13 1.92 1.97; Ga -2.00 -2.28 0.13; Ga -0.59 2.74 1.20; O 2.79 1.49 -0.62; O -1.56 0.61 -2.78; Ga 1.55 2.61 -1.38; O -1.20 1.72 2.68", "imaginary_wavenumber_cm⁻¹": 76}, "end": {"it_is": "an N₂ molecule", "bonds": ["N–N at 1.096 Å"], "its_anions": [{"atom": "N", "its_metals_(and_how_many_O_each_has)": "Zn at 2.39 Å (4 O)", "Bader_charge_e": -0.09}, {"atom": "N", "its_metals_(and_how_many_O_each_has)": "none", "Bader_charge_e": 0.0}]}, "end_over_the_start_eV": {"r²SCAN": 1.03, "HSE06": 1.12, "DD-PBE0": 1.06, "HISS": 0.97, "HSE06, relaxed": 1.1}, "barrier_eV": {"r²SCAN": 1.52, "HSE06": 1.61, "DD-PBE0": 1.54, "HISS": 1.47, "HSE06, relaxed": 1.61}, "barrier's_range_across_methods": {"eV": 0.14, "percent_of_their_mean": 9}, "zero-point_change_eV": 0.1, "rates": {"100 °C": {"prefactor_THz": 0.0014, "log10_of_the_rate_per_second": {"r²SCAN": -11.4, "HSE06": -12.5, "DD-PBE0": -11.7, "HISS": -10.7, "HSE06, relaxed": -12.6}, "range_in_decades": 1.9}, "250 °C": {"prefactor_THz": 0.0019, "log10_of_the_rate_per_second": {"r²SCAN": -5.4, "HSE06": -6.2, "DD-PBE0": -5.6, "HISS": -4.9, "HSE06, relaxed": -6.2}, "range_in_decades": 1.4}, "400 °C": {"prefactor_THz": 0.0022, "log10_of_the_rate_per_second": {"r²SCAN": -2.1, "HSE06": -2.7, "DD-PBE0": -2.2, "HISS": -1.6, "HSE06, relaxed": -2.7}, "range_in_decades": 1.1}}}], "barriers_of_the_other_hops_that_were_found,_in_r²SCAN_at_the_lower_cutoff_eV": [3.37]}], "note_on_the_runs": "A run of rough relaxations has up to four, with the time of all and the steps of the longest.", "run_times": ["rough r²SCAN relaxations of a search, in our DFT code, 3 runs (170 atoms): 689 to 2,734 s each on 4 vCPUs (AMD EPYC, AMD EPYC 9755, Intel Xeon).", "rough r²SCAN bands, with their saddles and descents, in our DFT code, 5 runs (170 atoms): 715 to 2,218 s each on 4 vCPUs (AMD EPYC, AMD EPYC 9755, Intel Xeon).", "r²SCAN saddle search and single point, in our DFT code (170 atoms): 248 s on 8 vCPUs (AMD EPYC).", "single points in HSE06, DD-PBE0, HISS, with the search for lower states, in our DFT code, 2 runs (170 atoms): 38 to 39 s each on one H100.", "HSE06 saddle search and single point, in our DFT code (170 atoms): 27 s on one H100.", "r²SCAN relaxation and single point, in our DFT code (170 atoms): 212 s on 8 vCPUs (AMD EPYC).", "HSE06 relaxation and single point, in our DFT code (170 atoms): 23 s on one H100.", "the whole cell's rough r²SCAN force constants, by finite differences, in our DFT code, 2 runs (170 atoms): 189 to 204 s each on one H100."]}